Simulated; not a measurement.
{"formula": "Ba5Al4Bi5", "space_group": "P4nc", "property": "orbital make-up of the electronic states", "method": {"name": "r²SCAN+rVV10, with Löwdin's projections of the states", "program": "our DFT code", "known_error": "In our tests on 61 crystals, our DFT code and VASP agreed within 0.05 eV on a centre and 1 point on a share nine times in ten, but another choice of orbitals often changes a share by 10 to 60% of itself, and typically moves a centre by 0.1 eV, or by 0.3 for an early metal's d and 0.7 for a metal's p."}, "notes": ["Our DFT code projects the states on free atoms' orbitals, made orthogonal by Löwdin's method, and our own script averages over energy, so counts and shares are approximate.", "A shell's centre is the mean energy of the middle 80% of its filled states, over all its element's atoms, and its marks are the means around their 10% and 90% points. Its count includes its share of the bonds, so a formally empty shell has one too.", "Energies are from the Fermi level, and states are counted down to −17 eV. A shell may have gaps between its marks, so its centre is a mean and needn't be a level. Weight in a distant band can pull a mark far out, and the centre too.", "Densities of states are of both spins, and are converged to about 5%, except beside narrow peaks and in dips. Those at the Fermi level are averaged over about 0.1 eV, so beside a steep edge they take in its tail.", "The rest of the states lies in shells that aren't named, such as most elements' outer s, or in no orbital, as between the atoms. Most metals' empty p shells aren't projected on, so their neighbours' counts and shares take in part of that weight.", "The empty d shell of Ba is projected on for the shares, and not for the counts.", "The d shell of Ba is wide enough to take in part of the neighbours' states, so its weight at the Fermi level can be too high.", "These states are calculated without spin–orbit coupling, which would split Ba 5p and Bi 6p."], "structure": {"cell": {"a": 10.321, "c": 9.071}, "sites": [["Ba", "2a", 0, 0, 0], ["Ba", "8c", 0.1162, 0.3223, 0.3327], ["Al", "8c", 0.0704, 0.8335, 0.6543], ["Bi", "2a", 0, 0, 0.399], ["Bi", "8c", 0.1195, 0.6841, 0.0418]], "relaxed_in": "r²SCAN+rVV10", "starting_structure": "a guess, made by putting other elements into another crystal's structure, and relaxing or resizing it with learned potentials"}, "values": {"filled_shells": {"Ba 5p": {"electrons_per_atom": 6.0, "centre_eV": -13.59, "lower_mark_eV": -13.8, "upper_mark_eV": -13.2}, "Al 3p": {"electrons_per_atom": 2.3, "centre_eV": null, "lower_mark_eV": null, "upper_mark_eV": -0.7}, "Bi 6s": {"electrons_per_atom": 1.7, "centre_eV": -10.27, "lower_mark_eV": -11.2, "upper_mark_eV": -7.9}, "Bi 6p": {"electrons_per_atom": 4.2, "centre_eV": -1.53, "lower_mark_eV": -3.9, "upper_mark_eV": -0.4}}, "states_at_the_fermi_level_per_eV_per_atom": 0.55, "mean_states_per_eV_per_atom_in_ranges_from_the_fermi_level": {"−1.5 to 0 eV": 0.77, "−0.3 to 0 eV": 0.52, "0 to 0.3 eV": 0.24, "0 to 1.5 eV": 0.23}, "shares_at_the_fermi_level_percent": {"Bi 6p": 64, "Ba 5d": 17, "Al 3p": 12, "Bi 6s": 1, "the rest": 7}, "states_at_the_fermi_level_per_eV_per_atom_of_its_element": {"Ba 5d": 0.25, "Al 3p": 0.23, "Bi 6s": 0.012, "Bi 6p": 0.98}}, "ground_state": {"method": "r²SCAN+rVV10", "program": "our DFT code", "energy_above_hull_meV_per_atom": 56, "magnetic_order": "none"}, "notes_on_the_results": {"notes": ["Part of Al 3p lies far down, among the s bands, which pull its lower mark down to −9.5 eV, and can pull its centre too, which comes out at −2.75 eV, so neither is given as a value.", "Within 1.5 eV of the Fermi level the density of states, per eV and atom and averaged over about 0.1 eV, is highest (1.00) at −1.35 eV. It stays above half of that from −2.28 to −0.23 eV, which reaches beyond those 1.5 eV. Unaveraged, it is under 0.002, as in a gap or a very light band, from about +0.18 to +0.53 eV.", "The remaining notes are on the crystal's structure and ground state.", "The ground state's Fermi level lies about 0.1 eV below a gap of about 0.3 eV, with 2 holes between them for every 28 atoms.", "Spin–orbit coupling takes the ground state's density of states at the Fermi level from 0.55 to 0.43 per eV per atom."]}, "run_times": {"this_property": ["Our DFT code, r²SCAN+rVV10 single point with density of states, 2 runs (28 atoms, 4×4×4 k-mesh, 392-point k-mesh for the density of states): 6.5 min each on 16 vCPUs (Intel Xeon).", "Of these, the runs added for the analysis of the shells (methods run: r²SCAN+rVV10) used 1.7 vCPU-hours.", "Of these, the runs added for the analysis of the Fermi level (methods run: r²SCAN+rVV10) used 1.7 vCPU-hours.", "A calculation may also rest on runs that weren't added for it."]}}